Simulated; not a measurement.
{"formula": "Ra4ZrRu3O12", "space_group": "R-3m", "property": "Bader charges", "method": {"name": "r²SCAN, with Bader's analysis of the density", "program": "our DFT code", "known_error": "In our tests on over 100 crystals, our DFT code's and VASP's mean charges of an element differed by 0.01 e in the median, and by about 0.3 e at most, in perchlorates, where our DFT code's match a calculation with all the electrons."}, "notes": ["Sites are numbered by element in the order of the structure's list, and are given only where an element's atoms differ by 0.05 e or more.", "A Bader charge is not an oxidation state: in a salt it's usually smaller, and in an alloy it also counts how the atoms share the space.", "Our own script averages the atoms' charges, and gives any maximum of the density on a bond between two like atoms of a non-metal or metalloid to those atoms.", "The values leave out spin–orbit coupling.", "The remaining notes are on the crystal's structure and ground state.", "Nearly all the compounds of Ra from which the hull is built are copies of like elements' compounds, so a missing competing phase is likelier than usual.", "The magnetic orders were compared without spin–orbit coupling, which is strong on Ru, and can change which is lowest.", "r²SCAN can choose the wrong magnetic order, or give one to a crystal that really has none."], "caution": "The crystal's structure or ground state is in some doubt; see the notes after the results.", "values": {"mean_charges_e": {"Ra": 1.65, "Zr": 2.6, "Ru": 1.73, "O": -1.2}, "charges_of_unlike_sites_e": {"Ru1": 1.54, "Ru2": 1.82, "O1": -1.12, "O2": -1.28}, "mean_basin_volumes_Å3": {"Ra": 24.9, "Zr": 10.0, "Ru": 10.5, "O": 12.6}}, "structure": {"cell": {"a": 5.908, "c": 29.069}, "sites": [["Ra", "6c", 0, 0, 0.1286], ["Ra", "6c", 0, 0, 0.2873], ["Zr", "3a", 0, 0, 0], ["Ru", "3b", 0, 0, 0.5], ["Ru", "6c", 0, 0, 0.4124], ["O", "18h", 0.1516, 0.8484, 0.4555], ["O", "18h", 0.1638, 0.8362, 0.6258]], "relaxed_in": "r²SCAN", "starting_structure": "a guess, made by putting other elements into another crystal's structure, with its cell estimated from like compounds, by learned potentials and a fit to DFT's volumes"}, "ground_state": {"method": "r²SCAN", "program": "our DFT code", "energy_above_hull_meV_per_atom": 0, "magnetic_order": "antiferromagnetic"}, "notes_on_the_results": {"notes": ["The remaining notes are on the crystal's structure and ground state.", "Without a U, the gap in r²SCAN of a compound with moments on an open d shell can be several times too narrow."]}, "run_times": {"this_property": ["Our DFT code, r²SCAN single point with Bader charges (40 atoms, 100 k-points, spin-polarised): 84 s on 16 vCPUs (AMD EPYC)."]}}